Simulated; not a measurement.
{"series": "Ordered monolayers: R = 1H,1H,2H,2H-perfluorodecyl; bare Cu₂O(111); 1.61 molecules per nm²", "what_changes": "the head", "about": "These values are gathered from the members' own records, and the series may have further members that aren't given here. A pair of members is compared in the methods that have both. The methods disagree on it if two put it in opposite orders, each by more than any stated margin, and it's otherwise too close to tell if one is within that margin. Signs are counted likewise. A percentage is null where the mean size is within the margin. Agreement between methods doesn't show that they're right.", "quantities": [{"quantity": "the energy of the equation, per molecule, in eV", "methods_and_checks": ["Plane-wave PAW DFT in VASP 6.6.1, at 0 K with no vibrations. rev-vdW-DF2 relaxed the structures, and r²SCAN+rVV10, optB88-vdW and BEEF-vdW are single points on those. These calculations missed our marks against measured monolayers, as their changes of work function are off by 69 to 87%, mostly too negative, and their energies are unchecked. A second, harder search of 55 random layers found a packing over 0.1 eV lower for 3 of them, by up to 0.3 eV (16%). It moved their changes of work function, which depend strongly on the packing, by about 0.14 eV (12%) on average, and by up to 1.6 eV."], "members": [{"member": "R–COOH → RCOO* + H*", "note": "Protons moved as it relaxed. In each cell the molecules have given none to the face, where by the equation they give 1. The values are of the relaxed structure. One of the face's Cu has moved by 1.0 Å under the layer, and the values include that change of the face.", "rev-vdW-DF2": -2.13, "r²SCAN+rVV10": -2.4, "optB88-vdW": -2.61, "BEEF-vdW": -1.96}, {"member": "R–NH₂ → RNH₂*", "note": "One of the face's Cu has moved by 0.9 Å under the layer, and the values include that change of the face.", "rev-vdW-DF2": -2.39, "r²SCAN+rVV10": -2.72, "optB88-vdW": -2.88, "BEEF-vdW": -2.19}, {"member": "R–OH → RO* + H*", "note": "Protons moved as it relaxed. In each cell the molecules have given none to the face, where by the equation they give 1. The values are of the relaxed structure. One of the face's Cu has moved by 1.0 Å under the layer, and the values include that change of the face.", "rev-vdW-DF2": -1.74, "r²SCAN+rVV10": -2.06, "optB88-vdW": -2.24, "BEEF-vdW": -1.61}, {"member": "R–PO(OH)₂ → RPO₃H* + H*", "note": "Protons moved as it relaxed. In each cell the molecules have given none to the face, where by the equation they give 1. The values are of the relaxed structure. One of the face's Cu has moved by 0.9 Å under the layer, and the values include that change of the face.", "rev-vdW-DF2": -2.68, "r²SCAN+rVV10": -3.03, "optB88-vdW": -3.23, "BEEF-vdW": -2.43}, {"member": "R–SH → RS* + H*", "note": "One of the face's Cu has moved by 1.4 Å under the layer, and the values include that change of the face.", "rev-vdW-DF2": -2.47, "r²SCAN+rVV10": -2.86, "optB88-vdW": -2.93, "BEEF-vdW": -2.35}, {"member": "R–SO₃H → RSO₃* + H*", "note": "One of the face's Cu has moved by 1.0 Å under the layer, and the values include that change of the face.", "rev-vdW-DF2": -2.57, "r²SCAN+rVV10": -2.93, "optB88-vdW": -3.09, "BEEF-vdW": -2.53}], "agreement": {"margin": 0.1, "all methods": {"on_each_member's_sign": {"agree": 6, "disagree": 0}, "on_each_pair's_order": {"agree": 11, "disagree": 0, "too_close_to_tell": 4}}, "r²SCAN+rVV10 against rev-vdW-DF2": {"on_each_member's_sign": {"agree": 6, "disagree": 0}, "on_each_pair's_order": {"agree": 12, "disagree": 0, "too_close_to_tell": 3}, "mean_difference": -0.337, "mean_absolute_difference_as_percent_of_the_mean_size": 14.4, "mean_absolute_difference_in_changes_between_members_as_percent_of_their_mean_size": 12.1}, "optB88-vdW against rev-vdW-DF2": {"on_each_member's_sign": {"agree": 6, "disagree": 0}, "on_each_pair's_order": {"agree": 13, "disagree": 0, "too_close_to_tell": 2}, "mean_difference": -0.5, "mean_absolute_difference_as_percent_of_the_mean_size": 21.5, "mean_absolute_difference_in_changes_between_members_as_percent_of_their_mean_size": 9.5}, "BEEF-vdW against rev-vdW-DF2": {"on_each_member's_sign": {"agree": 6, "disagree": 0}, "on_each_pair's_order": {"agree": 11, "disagree": 0, "too_close_to_tell": 4}, "mean_difference": 0.152, "mean_absolute_difference_as_percent_of_the_mean_size": 6.5, "mean_absolute_difference_in_changes_between_members_as_percent_of_their_mean_size": 21.8}}}, {"quantity": "the change of work function, in eV", "methods_and_checks": ["Plane-wave PAW DFT in VASP 6.6.1, at 0 K with no vibrations. rev-vdW-DF2 relaxed the structures, and r²SCAN+rVV10, optB88-vdW and BEEF-vdW are single points on those. These calculations missed our marks against measured monolayers, as their changes of work function are off by 69 to 87%, mostly too negative, and their energies are unchecked. A second, harder search of 55 random layers found a packing over 0.1 eV lower for 3 of them, by up to 0.3 eV (16%). It moved their changes of work function, which depend strongly on the packing, by about 0.14 eV (12%) on average, and by up to 1.6 eV."], "members": [{"member": "R–COOH → RCOO* + H*", "note": "Protons moved as it relaxed. In each cell the molecules have given none to the face, where by the equation they give 1. The values are of the relaxed structure. One of the face's Cu has moved by 1.0 Å under the layer, and the values include that change of the face.", "rev-vdW-DF2": -0.28, "r²SCAN+rVV10": -0.31, "optB88-vdW": -0.29, "BEEF-vdW": -0.24}, {"member": "R–NH₂ → RNH₂*", "note": "One of the face's Cu has moved by 0.9 Å under the layer, and the values include that change of the face.", "rev-vdW-DF2": -0.96, "r²SCAN+rVV10": -0.98, "optB88-vdW": -0.97, "BEEF-vdW": -0.92}, {"member": "R–OH → RO* + H*", "note": "Protons moved as it relaxed. In each cell the molecules have given none to the face, where by the equation they give 1. The values are of the relaxed structure. One of the face's Cu has moved by 1.0 Å under the layer, and the values include that change of the face.", "rev-vdW-DF2": -1.03, "r²SCAN+rVV10": -1.06, "optB88-vdW": -1.04, "BEEF-vdW": -1.0}, {"member": "R–PO(OH)₂ → RPO₃H* + H*", "note": "Protons moved as it relaxed. In each cell the molecules have given none to the face, where by the equation they give 1. The values are of the relaxed structure. One of the face's Cu has moved by 0.9 Å under the layer, and the values include that change of the face.", "rev-vdW-DF2": -1.1, "r²SCAN+rVV10": -1.12, "optB88-vdW": -1.11, "BEEF-vdW": -1.05}, {"member": "R–SH → RS* + H*", "note": "One of the face's Cu has moved by 1.4 Å under the layer, and the values include that change of the face.", "rev-vdW-DF2": -0.33, "r²SCAN+rVV10": -0.32, "optB88-vdW": -0.33, "BEEF-vdW": -0.26}, {"member": "R–SO₃H → RSO₃* + H*", "note": "One of the face's Cu has moved by 1.0 Å under the layer, and the values include that change of the face.", "rev-vdW-DF2": 0.27, "r²SCAN+rVV10": 0.27, "optB88-vdW": 0.27, "BEEF-vdW": 0.37}], "agreement": {"margin": 0.3, "all methods": {"on_each_member's_sign": {"agree": 3, "disagree": 0, "too_close_to_tell": 3}, "on_each_pair's_order": {"agree": 11, "disagree": 0, "too_close_to_tell": 4}}, "r²SCAN+rVV10 against rev-vdW-DF2": {"on_each_member's_sign": {"agree": 4, "disagree": 0, "too_close_to_tell": 2}, "on_each_pair's_order": {"agree": 11, "disagree": 0, "too_close_to_tell": 4}, "mean_difference": -0.015, "mean_absolute_difference_as_percent_of_the_mean_size": 2.8, "mean_absolute_difference_in_changes_between_members_as_percent_of_their_mean_size": 3.0}, "optB88-vdW against rev-vdW-DF2": {"on_each_member's_sign": {"agree": 4, "disagree": 0, "too_close_to_tell": 2}, "on_each_pair's_order": {"agree": 11, "disagree": 0, "too_close_to_tell": 4}, "mean_difference": -0.00667, "mean_absolute_difference_as_percent_of_the_mean_size": 1.0, "mean_absolute_difference_in_changes_between_members_as_percent_of_their_mean_size": 0.8}, "BEEF-vdW against rev-vdW-DF2": {"on_each_member's_sign": {"agree": 3, "disagree": 0, "too_close_to_tell": 3}, "on_each_pair's_order": {"agree": 11, "disagree": 0, "too_close_to_tell": 4}, "mean_difference": 0.055, "mean_absolute_difference_as_percent_of_the_mean_size": 8.3, "mean_absolute_difference_in_changes_between_members_as_percent_of_their_mean_size": 4.6}}}]}